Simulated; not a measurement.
{"property": "nucleation of a metal on a surface: a small cluster, flat against heaped", "metal": "Mo", "atoms": 6, "substrate": "bare hexagonal La₂O₃(0001)", "series": ["Mo clusters on bare hexagonal La₂O₃(0001), by the number of atoms", "Clusters of 6 atoms on bare hexagonal La₂O₃(0001), by the metal", "Clusters of 6 Mo atoms, by the substrate"], "slab": "The slab was cut from the bulk crystal, with 2 layers of five planes, of which the lowest is held. Its back is bare and relaxed. Its cell has 90 atoms.", "method": "Plane-wave PAW DFT, with a dipole correction, a 2×2 k-mesh and 0.03 eV of Gaussian smearing, from which the energies are extrapolated to none. r²SCAN+rVV10 (cutoff 570 eV) chose the structures. PBEsol (510 eV) and rev-vdW-DF2 (510 eV) relaxed those again wherever they give a value, with no wider search. All are on r²SCAN+rVV10's lattice. HSE06+D3(BJ) (510 eV) gives single points on r²SCAN+rVV10's structures. In the DFT code each final energy had a search for lower electronic states with collinear spins, which doesn't try every magnetic order. There is no spin–orbit, zero-point or thermal term, and no vibrations were calculated. The free atom is in each method's lowest state, which needn't be the real atom's.", "search": "The learned potentials PET-MAD-S v1.6.0 and PET-OMat-S v1.0.0 (with D3) and a third one relaxed 510 random, grown and altered starts, and any that split or came within 4.3 Å of its periodic image was dropped. r²SCAN+rVV10 at 450 eV on a 1×1 k-mesh shifted off Γ began to relax 22 of their low structures, and went on with 4, of which 2 had the full settings. A potential also chose some of the relaxations' steps, but every structure here ends on DFT's own forces (at most 0.06 eV/Å, or 0.08 in the other relaxed methods).", "definitions": "A cluster is heaped if an atom sits on top of others, or stands over 1.2 Å above one and clearly further from the slab, so an upright one counts. Any other is called flat, and can be tilted, puckered or even three-dimensional. Either may be a saddle. One under which a bond of the slab has parted counts apart, as reacted. Reactions, alloying and defects weren't searched for. But for their difference, the energies are of the lower of flat and heaped, and a positive binding is a gain.", "known_errors": "This method missed our own marks against measurements. In r²SCAN+rVV10, dimers' binding on metals had a median error of 47% (0.09 eV; always guessing the measured median gives 34%), too strong in 6 of 14, with the right sign in 10 of 11 changes over 0.1 eV. Lone atoms' binding, nearly all on metals, had a median error of 26% (0.53 eV; always guessing the measured median gives 15%), too strong in 21 of 26, with the right sign in 48 of 62 changes over 0.1 eV. Whether the flat cluster of six is the lower gave the observed wetting in 50 of 59 pairs, and wrongly said 'wets' in 9 and 'does not wet' in 0, while guessing that metals alone are wetted gets 50. No nitride, silica or passivated face was among these. A search of twice the effort from another seed, on 25 random pairs of this sort, ended over 0.1 eV lower for 8 of 129 structures and as much higher for 1 (by at most 1.2 eV, or 11% of that one's binding against free atoms). It found 6 forms that the first hadn't, and missed 3. With a denser mesh (and a metal one layer thicker) or a wider sheet, the binding per atom of 12 clusters of four against free atoms moved by at most 0.09 eV (2%). Heaped less flat moved by at most 0.11 eV (10% of its mean size), but for one case whose new search missed the lowest heap, by 2.0 eV.", "doubts": ["Some of these results are doubtful; see the notes after them."], "note": "Its flat form's atoms differ in height by 0.8 Å, so that form isn't a level layer.", "energies_eV": {"heaped less flat, for the whole cluster (positive if flat is lower)": {"r²SCAN+rVV10": -0.51, "rev-vdW-DF2": -0.6, "HSE06+D3(BJ)": 0.15}, "binding per atom, against lone adatoms": {"r²SCAN+rVV10": 2.75, "PBEsol": 3.6, "rev-vdW-DF2": 3.29, "HSE06+D3(BJ)": 2.37}, "binding of the last atom, against a lone adatom": {"r²SCAN+rVV10": 3.81, "PBEsol": 4.8, "rev-vdW-DF2": 4.42}, "energy per atom over the bulk metal": {"r²SCAN+rVV10": 2.43, "PBEsol": 2.38, "rev-vdW-DF2": 2.29}, "binding per atom, against free atoms": {"r²SCAN+rVV10": 3.56, "PBEsol": 4.74, "rev-vdW-DF2": 4.47, "HSE06+D3(BJ)": 3.46}, "binding against two clusters, of 4 and 2 atoms": {"r²SCAN+rVV10": 3.69, "PBEsol": 3.84, "rev-vdW-DF2": 3.63, "HSE06+D3(BJ)": 3.34}, "binding against two clusters, of 3 and 3 atoms": {"r²SCAN+rVV10": 3.7, "PBEsol": 4.24, "rev-vdW-DF2": 4.09}}, "agreement_on_the_sign": {"heaped less flat, for the whole cluster (positive if flat is lower)": "the methods disagree", "binding per atom, against lone adatoms": "all 4 methods agree"}, "changes_of_form": ["In PBEsol the flat cluster reacted with the surface."], "structures_in_r²SCAN+rVV10": {"surface_cell_ang": [[11.79, 0.0], [-5.89, 10.21]], "flat": {"shape": "three-dimensional", "raised_atoms": 0, "distances_between_neighbours_ang": [2.22, 2.24, 2.43, 2.43, 2.45, 2.47, 2.56, 2.79, 2.82], "each_atom's_nearest_in_the_slab_ang": ["O 2.06", "O 2.06", "O 2.17", "O 2.17", "O 2.09", "O 2.19"], "heights_over_the_clean_slab's_highest_atom_but_H_ang": [1.68, 1.92, 1.17, 1.95, 1.99, 1.91], "largest_move_of_a_slab_atom_but_H_ang": 1.0, "bader_charge_e": 0.83, "atoms'_Hirshfeld_moments_muB": [0.1, 0.6, 0.1, -0.6, 0.8, -0.8], "moment_of_the_cell_muB": 0.0, "highest_filled_and_lowest_empty_level_on_the_mesh_from_the_vacuum_eV": [-4.07, -3.48], "binding_within_the_cluster_lifted_off_and_frozen_eV": 13.0, "binding_of_that_frozen_cluster_to_the_slab_eV": 7.86, "distance_to_its_periodic_image_ang": 6.8, "atoms_from_its_middle_ang": ["Mo 1.81 0.06 -0.09", "Mo 0.82 -2.29 0.15", "Mo -0.61 -0.02 -0.60", "Mo -1.40 -2.18 0.18", "Mo 0.81 2.28 0.22", "Mo -1.42 2.15 0.14"], "nearest_slab_atoms_ang": ["O 3.38 0.00 -1.41", "O 1.52 -3.49 -1.38", "O 1.43 3.50 -1.37", "O -0.62 -0.02 -2.77", "O -2.52 -3.25 -1.34", "O -2.42 3.41 -1.34", "La 1.44 -1.24 -2.67", "La -0.48 2.36 -2.65", "La -2.72 -1.11 -2.57", "La -0.55 -4.45 -2.16"]}, "heaped": {"shape": "three-dimensional", "raised_atoms": 3, "distances_between_neighbours_ang": [2.26, 2.26, 2.27, 2.38, 2.39, 2.52, 2.52, 2.62, 2.62, 2.78, 2.8, 2.8], "each_atom's_nearest_in_the_slab_ang": ["O 2.04", "O 2.04", "O 2.05", "O 4.80", "O 4.22", "O 4.22"], "heights_over_the_clean_slab's_highest_atom_but_H_ang": [1.99, 1.99, 2.09, 4.55, 3.88, 3.89], "largest_move_of_a_slab_atom_but_H_ang": 0.3, "bader_charge_e": 0.33, "atoms'_Hirshfeld_moments_muB": [0.0, 0.0, 0.0, 0.0, 0.0, 0.0], "moment_of_the_cell_muB": 0.0, "highest_filled_and_lowest_empty_level_on_the_mesh_from_the_vacuum_eV": [-3.52, -2.64], "binding_within_the_cluster_lifted_off_and_frozen_eV": 14.94, "binding_of_that_frozen_cluster_to_the_slab_eV": 6.43, "distance_to_its_periodic_image_ang": 9.0, "atoms_from_its_middle_ang": ["Mo 1.38 -0.51 -1.07", "Mo 0.24 1.45 -1.08", "Mo -1.24 -0.71 -0.98", "Mo 0.82 0.48 1.49", "Mo -1.30 0.86 0.82", "Mo 0.09 -1.55 0.82"], "nearest_slab_atoms_ang": ["O 2.30 -1.07 -2.81", "O 0.23 2.53 -2.81", "O -1.94 -1.12 -2.85", "La 2.18 1.26 -3.67", "La 0.20 -2.16 -3.64", "La -1.78 1.25 -3.64"]}}, "states_in_HSE06+D3(BJ)": {"flat": {"moment_of_the_cell_muB": 0.0, "highest_filled_and_lowest_empty_level_on_the_mesh_from_the_vacuum_eV": [-4.15, -3.17]}, "heaped": {"moment_of_the_cell_muB": 0.0, "highest_filled_and_lowest_empty_level_on_the_mesh_from_the_vacuum_eV": [-3.63, -2.33]}, "clean slab": {"band_edges_from_the_vacuum_on_a_3x3_mesh_through_Gamma_eV": [-6.39, -1.05]}, "D3's_part_of_heaped_less_flat_which_can_jump_with_coordination_eV": 1.37}, "lone_adatom": {"binding_against_the_free_atom_eV": {"r²SCAN+rVV10": 0.81, "PBEsol": 1.14, "rev-vdW-DF2": 1.18, "HSE06+D3(BJ)": 1.09}, "in_r²SCAN+rVV10": {"each_atom's_nearest_in_the_slab_ang": ["O 1.95"], "heights_over_the_clean_slab's_highest_atom_but_H_ang": [2.11], "largest_move_of_a_slab_atom_but_H_ang": 0.16, "bader_charge_e": 0.01, "atoms'_Hirshfeld_moments_muB": [3.8], "moment_of_the_cell_muB": 4.0, "highest_filled_and_lowest_empty_level_on_the_mesh_from_the_vacuum_eV": [-3.37, -2.21]}}, "free_atom's_unpaired_electrons": {"r²SCAN+rVV10": 6.0, "PBEsol": 6.0, "rev-vdW-DF2": 6.0, "HSE06+D3(BJ)": 6.0}, "bulk_metal_cohesive_energy_eV": {"r²SCAN+rVV10": 5.99, "PBEsol": 7.12, "rev-vdW-DF2": 6.76}, "clean_slab_in_r²SCAN+rVV10": {"band_edges_from_the_vacuum_on_a_3x3_mesh_through_Gamma_eV": [-5.77, -1.35]}, "other_runs": "Those of the lone adatom, the clean slab and the other references are in this pair's record of two atoms, and each smaller cluster's in its own.", "notes_on_the_results": {"doubts": ["The program questioned the state or energy of the flat cluster in HSE06+D3(BJ) (dispersion_reference_change)."]}, "run_times": ["relaxations with a learned potential, and not DFT, 5 runs (96 atoms): 1 to 19 s each on one shared H100.", "search for a cluster's structures on the learned potential PET-MAD-S v1.6.0 (96 atoms): 764 s on 8 vCPUs (AMD EPYC).", "search for a cluster's structures on the learned potential PET-OMat-S v1.0.0 (96 atoms): 665 s on 8 vCPUs (AMD EPYC).", "r²SCAN+rVV10 points of a first look at a cluster, in the DFT code, 9 runs (96 atoms): 387 to 2,478 s each on 8 vCPUs (AMD EPYC, AMD EPYC 9755, Intel Xeon).", "r²SCAN+rVV10 points of a first look at a cluster (first steps chosen on PET-MAD-S v1.6.0, corrected to them), in the DFT code, 6 runs (96 atoms): 906 to 1,933 s each on 8 vCPUs (AMD EPYC 9755, Intel Xeon).", "r²SCAN+rVV10 points of a first look at a cluster (first steps chosen on PET-OMat-S v1.0.0, corrected to them), in the DFT code, 7 runs (96 atoms): 719 to 3,411 s each on 8 vCPUs (AMD EPYC 9755, Intel Xeon).", "r²SCAN+rVV10 points that relax a cluster (first steps chosen on PET-MAD-S v1.6.0, corrected to them), in the DFT code, 3 runs (96 atoms): 667 to 2,345 s each on 8 vCPUs (Intel Xeon).", "r²SCAN+rVV10 points that relax a cluster, in the DFT code (96 atoms): 152 s on 8 vCPUs (AMD EPYC 9755).", "r²SCAN+rVV10 points that relax a cluster, with the search for lower states (first steps chosen on PET-MAD-S v1.6.0, corrected to them), in the DFT code (96 atoms): 2,955 s on 16 vCPUs (AMD EPYC).", "r²SCAN+rVV10 points that relax a cluster, with the search for lower states, in the DFT code (96 atoms): 3,649 s on 16 vCPUs (Intel Xeon).", "PBEsol points that relax a cluster, with the search for lower states (first steps chosen on PET-MAD-S v1.6.0, corrected to them), in the DFT code (96 atoms): 1,318 s on 16 vCPUs (Intel Xeon).", "rev-vdW-DF2 points that relax a cluster, with the search for lower states (first steps chosen on PET-MAD-S v1.6.0, corrected to them), in the DFT code (96 atoms): 1,263 s on 16 vCPUs (Intel Xeon).", "HSE06+D3(BJ) single point of a cluster on its slab, with the search for lower states, in the DFT code, 2 runs (96 atoms): 105 to 179 s each on one H100.", "r²SCAN+rVV10 single points of a cluster lifted off its slab, with the search for lower states, in the DFT code, 2 runs (6 atoms): 481 to 523 s each on 8 vCPUs (AMD EPYC 9755).", "PBEsol points that relax a cluster, with the search for lower states, in the DFT code (96 atoms): 950 s on 16 vCPUs (AMD EPYC 9755).", "rev-vdW-DF2 points that relax a cluster, with the search for lower states, in the DFT code (96 atoms): 838 s on 16 vCPUs (Intel Xeon)."]}